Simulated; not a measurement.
{"series": "Adsorption of Sn(NMe2)4 on monoclinic HfO₂(001)", "what_changes": "how the surface is ended", "about": "These values are gathered from the members' own records, and the series may have further members that aren't given here. A pair of members is compared in the methods that have both. The methods disagree on it if two put it in opposite orders, each by more than any stated margin, and it's otherwise too close to tell if one is within that margin. Signs are counted likewise. A percentage is null where the mean size is within the margin. Agreement between methods doesn't show that they're right.", "quantities": [{"quantity": "adsorption energy, in eV", "methods_and_checks": ["Plane-wave PAW DFT, with one adsorbate in a periodic slab's cell. A learned potential proposed the poses, r²SCAN+rVV10 relaxed the best, and the other functionals took its lowest structure, which they relaxed again on metals and left as it was elsewhere, so another form may be lower in them. Each value is for the lowest structure found in which the adsorbate stays whole, counted from the clean slab and the free adsorbate, and is negative for binding. A member that reacted in every start, or in effect in its lowest structure, is missing. Reactions weren't searched for and no barrier was calculated, so a member with no remark on a lower product may be only metastable too. Members can also differ in their cell, as each one's coverage shows, and unlike surfaces in their slab's thickness and in how fully they're ended."], "members": [{"member": "bare monoclinic HfO₂(001)", "note": "0.9 per nm²; N bonded to the surface's Hf at 2.19 Å; counted from another form of the clean slab, 0.36 eV below its first in r²SCAN+rVV10; its class is unchecked against measurements; its own record has a doubt", "r²SCAN+rVV10": -4.4, "rev-vdW-DF2": -3.7, "RPBE-D3": -3.63, "HSE06-D3": -4.41, "ωB97M-V": -4.61}, {"member": "fluorinated monoclinic HfO₂(001), with 7.6 bridging F per nm²", "note": "0.9 per nm²; N bonded to the surface's Hf at 2.27 Å; counted from a metastable form of the clean slab; its class is unchecked against measurements", "r²SCAN+rVV10": -3.07, "rev-vdW-DF2": -2.43, "RPBE-D3": -2.28, "HSE06-D3": -2.97, "ωB97M-V": -3.18}, {"member": "aminated monoclinic HfO₂(001), with 3.8 bridging NH₂ and 3.8 bridging OH per nm²", "note": "0.9 per nm²; N bonded to the surface's Hf at 2.52 Å, hydrogen-bonded; counted from a metastable form of the clean slab; the search also met a lower product of a reaction, at -1.55 eV in r²SCAN+rVV10; its class is unchecked against measurements", "r²SCAN+rVV10": -1.3, "rev-vdW-DF2": -0.79, "RPBE-D3": -0.92, "HSE06-D3": -1.32, "ωB97M-V": -1.4}, {"member": "hydroxylated monoclinic HfO₂(001), with 7.6 bridging OH per nm²", "note": "0.9 per nm²; N bonded to the surface's Hf at 2.46 Å, hydrogen-bonded; the search also met a lower product of a reaction, at -2.54 eV in r²SCAN+rVV10; its class is unchecked against measurements", "r²SCAN+rVV10": -2.14, "rev-vdW-DF2": -1.67, "RPBE-D3": -1.69, "HSE06-D3": -2.13, "ωB97M-V": -2.09}], "agreement": {"margin": 0.05, "all methods": {"on_each_member's_sign": {"agree": 4, "disagree": 0}, "on_each_pair's_order": {"agree": 6, "disagree": 0}}, "rev-vdW-DF2 against r²SCAN+rVV10": {"on_each_member's_sign": {"agree": 4, "disagree": 0}, "on_each_pair's_order": {"agree": 6, "disagree": 0}, "mean_difference": 0.58, "mean_absolute_difference_as_percent_of_the_mean_size": 21.3, "mean_absolute_difference_in_changes_between_members_as_percent_of_their_mean_size": 8.0}, "RPBE-D3 against r²SCAN+rVV10": {"on_each_member's_sign": {"agree": 4, "disagree": 0}, "on_each_pair's_order": {"agree": 6, "disagree": 0}, "mean_difference": 0.598, "mean_absolute_difference_as_percent_of_the_mean_size": 21.9, "mean_absolute_difference_in_changes_between_members_as_percent_of_their_mean_size": 15.2}, "HSE06-D3 against r²SCAN+rVV10": {"on_each_member's_sign": {"agree": 4, "disagree": 0}, "on_each_pair's_order": {"agree": 6, "disagree": 0}, "mean_difference": 0.02, "mean_absolute_difference_as_percent_of_the_mean_size": 1.3, "mean_absolute_difference_in_changes_between_members_as_percent_of_their_mean_size": 3.7}, "ωB97M-V against r²SCAN+rVV10": {"on_each_member's_sign": {"agree": 4, "disagree": 0}, "on_each_pair's_order": {"agree": 6, "disagree": 0}, "mean_difference": -0.0925, "mean_absolute_difference_as_percent_of_the_mean_size": 4.3, "mean_absolute_difference_in_changes_between_members_as_percent_of_their_mean_size": 7.7}}}]}